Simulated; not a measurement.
{"formula": "YMg4Au", "space_group": "P-62m", "property": "orbital make-up of the electronic states", "method": {"name": "r²SCAN, with Löwdin's projections of the states", "program": "our DFT code", "known_error": "In our tests on 61 crystals, our DFT code and VASP agreed within 0.05 eV on a centre and 1 point on a share nine times in ten, but another choice of orbitals often changes a share by 10 to 60% of itself, and typically moves a centre by 0.1 eV, or by 0.3 for an early metal's d and 0.7 for a metal's p."}, "notes": ["Our DFT code projects the states on free atoms' orbitals, made orthogonal by Löwdin's method, and our own script averages over energy, so counts and shares are approximate.", "A shell's centre is the mean energy of the middle 80% of its filled states, over all its element's atoms, and its marks are the means around their 10% and 90% points. Its count includes its share of the bonds, so a formally empty shell has one too.", "Energies are from the Fermi level, and states are counted down to −12 eV, or −17 for Y 4d. A shell may have gaps between its marks, so its centre is a mean and needn't be a level. Weight in a distant band can pull a mark far out, and the centre too.", "Densities of states are of both spins, and are converged to about 5%, except beside narrow peaks and in dips. Those at the Fermi level are averaged over about 0.1 eV, so beside a steep edge they take in its tail.", "The d shell of Y is wide enough to take in part of the neighbours' states, so its weight in the filled states and at the Fermi level can be too high.", "These states are calculated without spin–orbit coupling, which would split Au 5d."], "caution": "Some of these results are doubtful; see the notes after them.", "structure": {"cell": {"a": 10.119, "c": 4.545}, "sites": [["Y", "3f", 0.4062, 0, 0], ["Mg", "3f", 0.7391, 0, 0], ["Mg", "3g", 0.1693, 0, 0.5], ["Mg", "6k", 0.1803, 0.6996, 0.5], ["Au", "1a", 0, 0, 0], ["Au", "2c", "1/3", "2/3", 0]], "relaxed_in": "r²SCAN", "starting_structure": "a guess, made by putting other elements into a known structure and scaling its cell"}, "values": {"filled_shells": {"Y 4d": {"electrons_per_atom": 2.7, "centre_eV": -1.41, "lower_mark_eV": -4.5, "upper_mark_eV": -0.1}, "Au 5d": {"electrons_per_atom": 9.7, "centre_eV": -5.21, "lower_mark_eV": -5.5, "upper_mark_eV": -4.7}}, "states_at_the_fermi_level_per_eV_per_atom": 0.6, "mean_states_per_eV_per_atom_in_ranges_from_the_fermi_level": {"−1.5 to 0 eV": 0.49, "−0.3 to 0 eV": 0.63, "0 to 0.3 eV": 0.5, "0 to 1.5 eV": 0.45}, "shares_at_the_fermi_level_percent": {"Y 4d": 48, "Au 5d": 2, "the rest": 50}, "states_at_the_fermi_level_per_eV_per_atom_of_its_element": {"Y 4d": 1.74, "Au 5d": 0.063}}, "ground_state": {"method": "r²SCAN", "program": "our DFT code", "energy_above_hull_meV_per_atom": 17, "magnetic_order": "none"}, "notes_on_the_results": {"notes": ["Within 1.5 eV of the Fermi level the density of states, per eV and atom and averaged over about 0.1 eV, is highest (0.66) at −0.15 eV. Within 1.5 eV of the Fermi level it is lowest (0.33) at −1.30 eV.", "The rest of the states lies in shells that aren't named, such as most elements' outer s, or in no orbital, as between the atoms. At the Fermi level it is so large that the named shells are a poor description. Most metals' empty p shells aren't projected on, so their neighbours' counts and shares take in part of that weight.", "The remaining notes are on the crystal's structure and ground state.", "Another structure of this formula, one built by analogy in space group Cmmm, lies 12 meV per atom below the crystal."]}, "run_times": {"this_property": ["Our DFT code, r²SCAN single point with density of states (18 atoms, 128 k-points, 960-point k-mesh for the density of states): 44 s on 16 vCPUs (AMD EPYC)."]}}